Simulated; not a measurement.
{"formula": "Zn3(OH)2F4", "space_group": "Pnnm", "property": "band gap", "method": {"name": "HSE06, without phonons or spin–orbit coupling, but for the values that name the coupling", "program": "dft", "known_error": "In our tests on crystals other than halides to which it gave 4 to 6 eV, HSE06 missed 14 measured band gaps by 0.4 eV on average, nearly always too narrow, and 28 edges of absorption by as much, either way."}, "notes": ["Coordinates of k are in the reciprocal axes of the conventional cell."], "values": {"band_gap_eV": 5.41, "gap_type": "indirect", "valence_top_at": "zone-boundary point k = (0.5, 0.5, 0.5)", "conduction_bottom_at": "Γ", "least_direct_gap_eV": 5.46, "least_direct_gap_at": "Γ", "band_gap_with_spin_orbit_eV": 5.41}, "structure": {"cell": {"a": 4.63, "b": 5.325, "c": 8.856}, "sites": [["Zn", "2a", 0, 0, 0], ["Zn", "4f", 0, 0.5, 0.1777], ["O", "4g", 0.2049, 0.3238, 0], ["H", "4g", 0.4118, 0.2987, 0], ["F", "8h", 0.2376, 0.3246, 0.3363]], "relaxed_in": "r²SCAN", "starting_structure": "a guess, made by putting other elements into another crystal's structure, and relaxing or resizing it with learned potentials"}, "ground_state": {"method": "r²SCAN", "program": "dft", "energy_above_hull_meV_per_atom": 4, "band_gap_eV": 3.83, "magnetic_order": "none"}, "notes_on_the_results": {"notes": ["Spin–orbit coupling doesn't change the gap in r²SCAN on this structure, and so is taken not to change HSE06's.", "The remaining notes are on the crystal's structure and ground state.", "The crystal's relaxation began in space group P2_1/c with 22 atoms in the primitive cell, and ended within 0.03 Å of the higher symmetry of space group Pnnm."]}, "run_times": {"this_property": ["HSE06 single point with band energies (22 atoms, 24 k-points, bands at 5 k-points): 10 s on 16 vCPUs (Intel Xeon).", "r²SCAN+SOC single point with band energies (22 atoms, 48 k-points, with a search for the band edges over many further k-points): 26 s on 16 vCPUs (Intel Xeon).", "Together these used 9.6 vCPU-minutes.", "Of these, the runs added for a study of the band edges with spin–orbit coupling (methods run: r²SCAN+SOC) used 6.9 vCPU-minutes.", "A calculation may also rest on runs that weren't added for it."]}}